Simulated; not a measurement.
{"title": "Cl dissolved in β-W, between its sites and at its vacancies", "series": ["Cl in elemental metals, at vacancies", "Cl in elemental metals, between the sites", "Light impurities in β-W, at vacancies", "Light impurities in β-W, between the sites"], "method": "Plane-wave PAW DFT in VASP 6.6.1, in a neutral periodic cell of the ideal crystal, of fixed size, with no spin–orbit coupling. The supercells have no spin, though PBEsol tested the guest's main structures for a moment. The learned potentials PET-OMat-S 1.0 and PET-MAD-S 1.6 proposed structures and shaped the optimiser's steps, and give none of the values. r²SCAN relaxed them with quicker settings: a coarse 2×2×2 k-mesh, a smearing of 0.2 eV, a cutoff of 400 eV, and softer PAW datasets, some with fewer semicore shells. Those also gave the guest's force constants, by central differences with the host held still. Its final energies are single points at 500 eV, with the recommended or harder datasets, on a 4×4×4 mesh in the coarse mesh's density (Harris's energy), extrapolated from a smearing of 0.1 eV to none. For those each structure was given any symmetry that it had within 0.1 Å, and stretched to those datasets' lattice, which was relaxed at 800 eV. r²SCAN+rVV10, PBEsol and RPBE gave single points at those structures on the coarse mesh, stretched to each one's own lattice (for r²SCAN+rVV10 only to first order, by the pressure), and take r²SCAN's correction for the mesh and its force constants. Each relaxed its own gases and elements.", "search": "Each potential relaxed the guest from starts all over the crystal and within 2.8 Å of each vacancy, and shook the lowest forms. r²SCAN screened the unlike low ones by single points, and relaxed the likeliest. A lower form can be missed, and the guest meets no other defect or guest. Twenty random cases were searched again, harder and from another seed but with the same potentials. They gave no lower interstitial, and one trap that was 0.04 eV lower. ", "definitions": "A solution energy is that of putting one guest atom in the crystal, in the lowest form found, and is positive where that costs energy. It's static unless it has the zero-point energies, of the guest and the gas alone. At a vacancy the guest may take the empty site or lie beside it, and the removed atom joins the host. A binding energy is that gained when an interstitial guest meets a vacancy that is already there. A solubility is the guests per host atom in equilibrium with 1 bar of each named gas, for an ideal gas and guests that don't meet. Above about −2 it only says how far the guest's activity must fall for the solution to be dilute, and any compound that the guest forms with the host would cap it. Values at a temperature count the guest's own harmonic vibrations and its equivalent places, but not the host's vibrations, expansion, melting or changes of phase, which can be worth a decade or two. A relaxation volume is the defect's swelling of the crystal at a fixed shape: the rise in the cell's pressure times its volume, over the bulk modulus for an even scaling of the perfect crystal. A free crystal's can differ much where the crystal is anisotropic or its atoms shift under pressure, and a small one even in sign. The strain energy is roughly what the even swelling would release, and hasn't been taken off.", "known_errors": "We found no sound measurement for this sort of guest and host, so these values are unchecked. In tests, a still finer mesh moved solution and binding energies by up to 0.07 eV (6%) in eight cases, harder datasets at 600 eV by up to 0.04 eV (1%) in six, and a self-consistent density moved five solution energies by up to 0.03 eV (1%). Seventeen metals' vacancies were within 3% of a second program's. The fine mesh's own correction can be 0.6 eV (20 to 60%), so the other methods, which borrow it, aren't wholly independent. The cell's size wasn't tested. Relaxation volumes come from the coarse mesh, and were up to 12% off for five interstitials, and probably about 20% for copper's vacancy, though one doubtful test gave 50%.", "host": {"name": "β-W", "structure": "A15 (the β phase)", "space_group": "Pm-3n (223)", "r²SCAN lattice constants, Å": [5.061, 5.061, 5.061], "r²SCAN bulk modulus, under a uniform stretch with no relaxation, GPa": 316, "supercell": "128 sites, about 14 Å or more from their images"}, "forms": {"as an interstitial": {"solution energy, eV": {"from Cl₂ gas": {"static": {"r²SCAN": 6.34, "r²SCAN+rVV10": 6.18, "PBEsol": 5.69, "RPBE": 6.42}, "with zero-point energies": {"r²SCAN": 6.41, "r²SCAN+rVV10": 6.25, "PBEsol": 5.75, "RPBE": 6.49}}, "from HCl, leaving H₂": {"static": {"r²SCAN": 7.31, "r²SCAN+rVV10": 7.15, "PBEsol": 6.62, "RPBE": 7.33}, "with zero-point energies": {"r²SCAN": 7.35, "r²SCAN+rVV10": 7.19, "PBEsol": 6.66, "RPBE": 7.37}}}, "agreement": "r²SCAN, r²SCAN+rVV10, PBEsol and RPBE put the static solution energy from Cl₂ gas from 5.69 to 6.42 eV, a spread of 12% of r²SCAN's value.", "log₁₀ of the solubility in this form": {"under Cl₂": {"100 °C": {"r²SCAN": -91.5, "r²SCAN+rVV10": -89.4, "PBEsol": -82.6, "RPBE": -92.6}, "400 °C": {"r²SCAN": -53.0, "r²SCAN+rVV10": -51.9, "PBEsol": -48.1, "RPBE": -53.7}, "800 °C": {"r²SCAN": -35.2, "r²SCAN+rVV10": -34.4, "PBEsol": -32.1, "RPBE": -35.6}}, "under HCl and H₂": {"100 °C": {"r²SCAN": -104.8, "r²SCAN+rVV10": -102.6, "PBEsol": -95.4, "RPBE": -105.0}, "400 °C": {"r²SCAN": -60.6, "r²SCAN+rVV10": -59.4, "PBEsol": -55.4, "RPBE": -60.7}, "800 °C": {"r²SCAN": -40.0, "r²SCAN+rVV10": -39.3, "PBEsol": -36.8, "RPBE": -40.1}}}, "r²SCAN's lowest form": {"form": "The guest lies 1.79 Å from the nearest site, which is one of W.", "guest's nearest atoms' distances, Å": {"W": [2.2, 2.2, 2.2, 2.24, 2.24]}, "guest's Bader charge, e": -1.1, "guest's Bader volume, Å³": 12.3, "quanta of the guest's vibrations, meV": [52, 57, 57], "relaxation volume, Å³": 16.3, "strain energy of the fixed cell, eV": 0.13, "atoms around the guest (x y z from it, Å)": "W 0.00 -1.55 -1.55; W 1.55 0.00 1.55; W -1.55 1.55 0.00; W -1.30 -1.30 1.30; W 1.30 1.30 -1.30; W -2.58 -1.29 -1.29; W -1.29 1.29 2.58; W 1.29 -2.58 1.29; W 2.58 -1.29 -1.29; W -1.29 1.29 -2.58; W 1.29 2.58 1.29"}}, "at a vacancy": {"site": "W has 2 kinds of site, and its lowest vacancy found is on the Wyckoff site 6c with or without the guest.", "lone vacancy's formation energy, eV": {"r²SCAN": 3.78, "r²SCAN+rVV10": 3.92, "PBEsol": 3.84, "RPBE": 3.53}, "solution energy, with the making of the vacancy, eV": {"from Cl₂ gas": {"static": {"r²SCAN": 4.56, "r²SCAN+rVV10": 4.39, "PBEsol": 4.0, "RPBE": 4.71}, "with zero-point energies": {"r²SCAN": 4.58, "r²SCAN+rVV10": 4.42, "PBEsol": 4.03, "RPBE": 4.73}}, "from HCl, leaving H₂": {"static": {"r²SCAN": 5.53, "r²SCAN+rVV10": 5.36, "PBEsol": 4.94, "RPBE": 5.62}, "with zero-point energies": {"r²SCAN": 5.53, "r²SCAN+rVV10": 5.36, "PBEsol": 4.93, "RPBE": 5.61}}}, "binding energy, eV": {"static": {"r²SCAN": 5.57, "r²SCAN+rVV10": 5.71, "PBEsol": 5.53, "RPBE": 5.25}, "with zero-point energies": {"r²SCAN": 5.61, "r²SCAN+rVV10": 5.75, "PBEsol": 5.57, "RPBE": 5.28}}, "agreement": "r²SCAN, r²SCAN+rVV10, PBEsol and RPBE put the static binding energy from 5.25 to 5.71 eV, a spread of 8% of r²SCAN's value.", "log₁₀ of the vacancies per host atom that would trap half of the guests": {"100 °C": {"r²SCAN": -76.1, "r²SCAN+rVV10": -78.1, "PBEsol": -75.6, "RPBE": -71.8}, "400 °C": {"r²SCAN": -42.5, "r²SCAN+rVV10": -43.7, "PBEsol": -42.3, "RPBE": -40.1}, "800 °C": {"r²SCAN": -27.0, "r²SCAN+rVV10": -27.7, "PBEsol": -26.8, "RPBE": -25.5}}, "log₁₀ of the solubility in this form, with vacancies in equilibrium": {"under Cl₂": {"100 °C": {"r²SCAN": -65.9, "r²SCAN+rVV10": -63.7, "PBEsol": -58.4, "RPBE": -68.0}, "400 °C": {"r²SCAN": -38.3, "r²SCAN+rVV10": -37.1, "PBEsol": -34.2, "RPBE": -39.5}, "800 °C": {"r²SCAN": -25.5, "r²SCAN+rVV10": -24.7, "PBEsol": -22.8, "RPBE": -26.2}}, "under HCl and H₂": {"100 °C": {"r²SCAN": -79.2, "r²SCAN+rVV10": -76.9, "PBEsol": -71.2, "RPBE": -80.4}, "400 °C": {"r²SCAN": -45.9, "r²SCAN+rVV10": -44.6, "PBEsol": -41.4, "RPBE": -46.5}, "800 °C": {"r²SCAN": -30.3, "r²SCAN+rVV10": -29.5, "PBEsol": -27.5, "RPBE": -30.7}}}, "in r²SCAN": {"form": "The guest lies 0.72 Å from the nearest site, which is one of W. Site with no atom of its own within 0.7 Å: W (0.7 Å from the guest).", "guest's nearest atoms' distances, Å": {"W": [2.46, 2.46, 2.52, 2.52, 2.59, 2.59, 3.05, 3.05]}, "guest's Bader charge, e": -0.83, "guest's Bader volume, Å³": 14.5, "quanta of the guest's vibrations, meV": [22, 32, 34], "relaxation volume, Å³": 0.0, "strain energy of the fixed cell, eV": 0.0, "atoms around the guest (x y z from it, Å)": "W -1.25 -0.53 2.05; W 1.25 2.05 -0.53; W -2.40 -0.55 -0.54; W 2.40 -0.54 -0.55; W 1.30 0.77 2.11; W -1.30 2.11 0.77; W 1.29 -1.83 2.08; W -1.29 2.08 -1.83; W -1.24 -0.51 -3.04; W 1.24 -3.04 -0.51; W -1.26 -3.09 0.77; W 1.26 0.77 -3.09"}}}, "run_times": ["a perfect crystal, relaxed in r²SCAN in VASP, 3 runs (1 to 8 atoms): 75 to 435 s each on 32 vCPUs (AMD EPYC).", "a perfect crystal, relaxed in PBEsol in VASP, 2 runs (1 to 8 atoms): 55 to 154 s each on 32 vCPUs (AMD EPYC).", "a perfect crystal, relaxed in RPBE in VASP, 2 runs (1 to 8 atoms): 168 to 237 s each on 32 vCPUs (AMD EPYC, Intel Xeon).", "a perfect crystal, relaxed in r²SCAN+rVV10 in VASP, 2 runs (1 to 8 atoms): 73 to 271 s each on 32 vCPUs (AMD EPYC).", "a reference gas, relaxed in r²SCAN in VASP, with its vibrations, 3 runs (2 atoms): 197 to 272 s each on 16 vCPUs (AMD EPYC).", "a reference gas, relaxed in PBEsol in VASP, with its vibrations, 3 runs (2 atoms): 118 to 195 s each on 16 vCPUs (AMD EPYC).", "a reference gas, relaxed in RPBE in VASP, with its vibrations, 3 runs (2 atoms): 90 to 118 s each on 16 vCPUs (AMD EPYC).", "a reference gas, relaxed in r²SCAN+rVV10 in VASP, with its vibrations, 3 runs (2 atoms): 550 to 918 s each on 16 vCPUs (AMD EPYC).", "single points in r²SCAN and r²SCAN+rVV10 in VASP, with Bader charges by critic2, and r²SCAN's levels on the fine mesh, 6 runs (127 to 129 atoms): 5,396 to 11,672 s each on 32 vCPUs (AMD EPYC, Intel Xeon).", "a PBEsol single point in VASP, on the coarse mesh, 6 runs (127 to 129 atoms): 1,708 to 2,377 s each on 16 vCPUs (AMD EPYC, Intel Xeon).", "a RPBE single point in VASP, on the coarse mesh, 6 runs (127 to 129 atoms): 1,557 to 2,467 s each on 16 vCPUs (AMD EPYC, Intel Xeon).", "a search for forms and paths with the learned potential PET-OMat-S 1.0, which only proposes structures (129 atoms): 322 s on 8 vCPUs (Intel Xeon).", "a search for forms and paths with the learned potential PET-MAD-S 1.6, which only proposes structures (129 atoms): 772 s on 8 vCPUs (Intel Xeon).", "the choice of the next runs, with any further paths from the learned potential PET-OMat-S 1.0, 4 runs: 2 to 3 s each on 4 vCPUs (AMD EPYC, Intel Xeon).", "a r²SCAN single point in VASP, to screen a proposed structure, 10 runs (127 to 129 atoms): 1,723 to 4,903 s each on 16 vCPUs (AMD EPYC).", "a r²SCAN relaxation in VASP, with the guest's force constants, 2 runs (128 to 129 atoms): 5,866 to 6,857 s each on 32 vCPUs (AMD EPYC, Intel Xeon).", "a r²SCAN search for a saddle in VASP, with the guest's force constants and a descent to its ends, 2 runs (129 atoms): 16,873 to 36,451 s each on 32 vCPUs (AMD EPYC).", "PBEsol single points in VASP, with and without spin, 3 runs (128 to 129 atoms): 4,823 to 5,715 s each on 16 vCPUs (AMD EPYC).", "a search for single sites' forms with the learned potential PET-MAD-S 1.6, which only proposes structures (127 atoms): 372 s on 4 vCPUs (AMD EPYC).", "a search for single sites' forms with the learned potential PET-OMat-S 1.0, which only proposes structures (127 atoms): 322 s on 4 vCPUs (AMD EPYC).", "a r²SCAN relaxation in VASP, 2 runs (127 atoms): 3,703 to 4,200 s each on 32 vCPUs (AMD EPYC).", "a search for the guest's forms at a vacancy with the learned potential PET-OMat-S 1.0, which only proposes structures (128 atoms): 295 s on 8 vCPUs (AMD EPYC).", "a search for the guest's forms at a vacancy with the learned potential PET-MAD-S 1.6, which only proposes structures (128 atoms): 531 s on 8 vCPUs (AMD EPYC)."]}